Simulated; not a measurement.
{"property": "how strain changes a point defect's energies", "host": "zinc-blende InP", "formula": "InP", "defect": "Hf on a site of In", "symbol": "Hf_In", "method": "Plane-wave PAW DFT, in a supercell of 256 sites with one k-point away from Γ, Gaussian smearing of 0.01 eV and no symmetry, at 0 K and without vibrations, dispersion or spin–orbit coupling. Each charge starts from its own lowest site, structure and spin, which a search of many sites, rebonded shapes and random moves had found in r²SCAN and HSE06, without strain. HSE06 relaxed the atoms to 0.005 eV/Å without strain, and to 0.01 at each strain of the series. DD-r²SCAN and r²SCAN each moved the atoms again, without strain. Each method has its own lattice and elastic constants, and its cutoff's middle is 390 eV in HSE06, 450 eV in DD-r²SCAN and 450 eV in r²SCAN. DD-r²SCAN is a dielectric-dependent global hybrid on r²SCAN, whose 10.3% of exact exchange is the inverse of r²SCAN's optical permittivity. Each relaxed cell was searched for lower electronic states. A strained one starts from the unstrained structure and magnetic order, so another form may come lower under strain. Dipoles come from the stress less the perfect supercell's, averaged over the defect's own symmetry. Charged formation energies have Kumagai and Oba's correction, with r²SCAN's static permittivity and its slope in the strain. Their dipoles take the band edge's own slope, in place of the program's estimated offset.", "known_error": "Against measurements, and as a share of their mean size, HSE06 missed the volumes of 12 dopants in Si, Ge, GaAs and diamond by 20% on average, the pressure shifts of 16 levels in Si, Ge, GaAs and InP by 19%, and the traceless dipoles of 6 defects in Si and diamond by 26%, with every clear sign right. Most of those levels' shifts are largely the band's own. No other host was checked, and so no oxide or nitride.", "definitions": "Strain and stress are positive in tension. The conventional cell's a lies along x and its b in the plane of x and y, and tensors are listed as xx, yy, zz, yz, xz and xy. The elastic dipole is minus the formation energy's slope in the strain, with the atoms' chemical potentials fixed. The relaxation volume is that energy's slope in the pressure, where 1 Å³ is 6.24 meV/GPa. It's the crystal's change of volume at a fixed number of sites. An atom's listed neighbours are only its nearest, and may leave out bonds that are over about a tenth longer. A charged defect's values depend on where its electrons go, and have the Fermi level tied to the valence band's top unless they name the conduction band. Where a strain splits either edge, dipoles and slopes take its mean, while the series takes the highest valence state and the lowest conduction one. Under biaxial strain the crystal is a film on the named plane with a free face, and under uniaxial stress a bar along the named direction with free sides, both by linear elasticity.", "notes": [], "host_crystal": {"space_group": "F-43m", "a_b_c_Å": {"HSE06": [5.902, 5.902, 5.902], "DD-r²SCAN": [5.892, 5.892, 5.892], "r²SCAN": [5.907, 5.907, 5.907]}, "volume_per_atom_Å3": {"HSE06": 25.7, "DD-r²SCAN": 25.57, "r²SCAN": 25.76}, "bulk_modulus_GPa": {"HSE06": 69, "DD-r²SCAN": 71, "r²SCAN": 68}, "elastic_constants_in_HSE06_GPa": {"C11": 100, "C12": 54, "C44": 47}, "band_gap_eV": {"HSE06": 1.36, "DD-r²SCAN": 1.53, "r²SCAN": 1.03}, "gap_under_pressure_meV_per_GPa": {"HSE06": 88.5, "DD-r²SCAN": 87.7, "r²SCAN": 85.5}, "dipole_to_add_per_unit_charge_for_the_conduction_band_in_HSE06_eV": [6.1, 6.1, 6.1, 0.0, 0.0, 0.0]}, "states": [{"charge": 1, "net_spin_μB": 0, "structure_in_HSE06": {"point_group_within_0.04_Å": "-43m", "in_words": "One Hf has 4 P at 2.52 Å, and lies on a site of In, which in the perfect crystal has 4 neighbours at a mean 2.56 Å.", "nearest_atoms_Å": ["Hf 0.00 0.00 0.00", "P -1.46 -1.46 -1.46", "P 1.46 1.46 -1.46", "P 1.46 -1.46 1.46", "P -1.46 1.46 1.46"]}, "Bader_charges_and_volumes_in_HSE06": "Hf +1.98 e and 16.8 Å³; the perfect host's In +0.99 e and 21.4 Å³; the perfect host's P -0.99 e and 30.0 Å³", "elastic_dipole_eV": {"HSE06": [1.0, 1.0, 1.0, 0.0, 0.0, 0.0], "DD-r²SCAN": [1.0, 1.0, 1.0, 0.0, 0.0, 0.0], "r²SCAN": [0.9, 0.9, 0.9, 0.0, 0.0, 0.0]}, "relaxation_volume_Å3": {"HSE06": 2.4, "DD-r²SCAN": 2.3, "r²SCAN": 2.0}, "relaxation_volume_with_the_Fermi_level_at_the_conduction_band_Å3": {"HSE06": 16.6, "DD-r²SCAN": 16.4, "r²SCAN": 15.7}, "slopes_of_the_formation_energy": {"meV_per_%_of_biaxial_strain": {"(0 0 1)": {"HSE06": -10, "DD-r²SCAN": -9, "r²SCAN": -8}}, "meV_per_%_of_strain_under_uniaxial_stress": {"[1 1 0]": {"HSE06": -5, "DD-r²SCAN": -5, "r²SCAN": -4}}}}], "agreement_of_the_methods": "Each of the defect's volumes and slopes has 3 methods. Of the 3 that aren't close to zero, they agree on every sign, and their range is a median 15% of the largest size.", "series_in_HSE06": {"hydrostatic_pressure": {"volume_change_%": [-1.5, 0.0, 1.5], "pressure_GPa": [1.08, 0.0, -1.0], "band_gap_eV": [1.456, 1.364, 1.272], "charge_+1": {"change_in_formation_energy_meV": [16, 0, -14], "the_same_at_the_conduction_band_meV": [108, 0, -107], "mean_distance_from_Hf_to_its_4_nearest_P_Å": [2.51, 2.52, 2.531]}}, "biaxial_strain_on_(0 0 1)": {"strain_%": [-2.0, -1.0, 0.0, 1.0, 2.0], "stress_GPa": [-2.05, -0.99, 0.0, 0.94, 1.82], "volume_change_per_unit_strain": 0.93, "band_gap_eV": [1.398, 1.384, 1.364, 1.24, 1.119], "rise_of_the_valence_top_beyond_its_mean_slope_meV": [75, 36, 0, 66, 127], "what_spin–orbit_coupling_would_add_to_that_rise_meV": [-3, -2, 0, -21, -28], "charge_+1": {"change_in_formation_energy_meV": [84, 43, 0, 54, 100], "the_same_at_the_conduction_band_meV": [118, 63, 0, -70, -145], "mean_distance_from_Hf_to_its_4_nearest_P_Å": [2.509, 2.515, 2.52, 2.526, 2.532]}}, "uniaxial_stress_along_[1 1 0]": {"strain_%": [-1.0, 0.0, 1.0], "stress_GPa": [-0.97, 0.0, 0.94], "volume_change_per_unit_strain": 0.46, "band_gap_eV": [1.339, 1.364, 1.302], "rise_of_the_valence_top_beyond_its_mean_slope_meV": [51, 0, 32], "what_spin–orbit_coupling_would_add_to_that_rise_meV": [-18, 0, -8], "charge_+1": {"change_in_formation_energy_meV": [54, 0, 26], "the_same_at_the_conduction_band_meV": [29, 0, -36], "mean_distance_from_Hf_to_its_4_nearest_P_Å": [2.518, 2.52, 2.523]}}}, "run_times": ["HSE06 relaxation and search for lower states of the perfect supercell, in the DFT code (256 atoms): 72 s on one H200.", "HSE06 relaxation and search for lower states, in the DFT code (256 atoms): 76 s on one H100.", "HSE06 relaxations and searches for lower states under strain of the perfect supercell, in the DFT code, 3 runs (256 atoms): 112 to 225 s each on one H200.", "HSE06 relaxations and searches for lower states under strain, in the DFT code (256 atoms): 582 s on one H100.", "DD-r²SCAN relaxation and search for lower states of the perfect supercell, in the DFT code (256 atoms): 83 s on one H200.", "DD-r²SCAN relaxation and search for lower states, in the DFT code (256 atoms): 104 s on one H100.", "r²SCAN relaxation and search for lower states of the perfect supercell, in the DFT code (256 atoms): 167 s on 32 vCPUs (AMD EPYC).", "r²SCAN relaxation and search for lower states, in the DFT code (256 atoms): 409 s on 32 vCPUs (AMD EPYC 9755)."]}